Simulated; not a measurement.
{"reaction": "SnCl2 + CH3SH → Sn(CH3S)Cl + HCl", "what": "Protolysis in the gas: the CH3S of CH3SH takes the place of Cl on Sn, and that leaves with its H.", "about": "One reaction of two uncharged molecules in the gas. The first is a precursor for atomic layer or chemical vapour deposition, a fragment of one or the product of its earlier exchanges, and the other a co-reactant, etchant, by-product or radical that it may meet. Such reactions run where doses overlap, and are only analogues of those on a surface. The reaction was listed by rule, so the same pair may react faster in another way, and its molecules may never have been made. Each is taken as a monomer, though some, such as BH3 and many of Al's, dimerise. Formulas show which atoms are joined, and no multiple bonds.", "method": {"program": "PySCF 2.15.1, in Gaussian basis sets with density fitting. Elements beyond Kr have scalar-relativistic core potentials, and lighter ones no relativity.", "search": "The learned potential OrbMol-v2 searched each molecule's shapes, conformers and spins. It sought the path from random guesses with the bonds half made, and by drawing the free molecules together, and followed each saddle down on both sides. Isomers of one complex are taken to interconvert freely.", "structures": "The lowest few forms of each molecule and the lowest path's saddles were relaxed in ωB97X-D3(BJ), in def2-TZVP with def2-SVP on C and H. So were that path's intermediates, and the reactants' complex and the deepest one where the potential binds them by over 34 kJ/mol, in one whole spin. That functional also gave the harmonic vibrations (by finite differences), the dipoles, the Mayer bond orders and the Hirshfeld charges, whose free atoms are spherical, spin-restricted Hartree–Fock ones.", "energies": "Single points on those structures in def2-TZVPD, with no counterpoise correction. ωB97M-V is the main method, and each molecule has the spin that is lowest in it. Open shells are unrestricted, and so is a singlet saddle, pair's complex or molecule with a partly filled d shell, where ωB97X-D3(BJ) finds that lower. Those states were tested for stability only in that functional, from which the others start. The d⁰ molecules of Cr, Ru and Os were tested too, unless a doubt says otherwise, but are taken as open shells only where all four functionals prefer that by 8 kJ/mol or more, since exact exchange favours it. Other singlet molecules are restricted and untested. r²SCAN has no exact exchange, and usually puts barriers too low. Spin–orbit coupling is left out, but for the levels of free O, OH and halogen atoms, which are from separate first-order PBE0 runs in our DFT code.", "CCSD(T)": "On restricted Hartree–Fock orbitals with a frozen core, in def2-TZVPP, plus MP2's change on going to def2-QZVPP. It isn't extrapolated to a complete basis. Transition metals' outer s and p shells, and the d shells of Ga to Br and In to I, are correlated in these valence bases with no counterpoise correction, which overbinds their saddles and complexes (by up to 26 kJ/mol, or 39%, in a few tests in MP2).", "thermal_terms": "Ideal gases at 1 bar, of rigid rotors with unscaled harmonic vibrations, each in one conformer. The entropy of modes under about 100 cm⁻¹ is damped by Grimme's formula. All the methods share these terms.", "rates": "Transition-state theory from the free reactants over each saddle, with Eckart's tunnelling. That is in series with their meeting, as hard spheres 5 Å across, and with the products' parting, by detailed balance with such a meeting (or for a single product, with its falling apart at kT/h). They're forward rates, in the limit of high pressure, with any complex in a steady state. An error of 10 kJ/mol changes one eightfold at 300 °C. The shared entropies' error can be tenfold too, and isn't in the spread."}, "known_errors": ["Against measurements on small molecules, ωB97M-V missed three of our five marks. Its reaction enthalpies are off by 7 kJ/mol on average (8%) in 27 cases with no transition metal, which passed, and by 20 (24%) in 14 with one, which missed. Its 16 rates of abstraction are off threefold on average, which passed. Its 12 other rates are off twentyfold, and their changes between like cases by 106%, which missed. The worst are its only two of transition metals: Ti(NMe2)4 with NH3 is ten million times too slow, for no known reason, and Fe(CO)4 with H2, which changes spin, 20,000 times too fast. Its 20 activation energies are off by 7 kJ/mol (42%), which missed. In that order CCSD(T), which lacks that Ti case, is off by 6%, 16%, elevenfold, eightfold and 21%. Four more cases have no calculated rate. Nearly all the rates are of silanes and germanes, and none is of Mo, W, Ru, Rh or Ir, nor of an exchange between centres, a silylation, an addition to an oxo or a transfer of O.", "In 47 random cases with a rate, most of them small, a separate search from other random starts gave one over ten times higher in 1 (2%), by 300,000 times, and over ten times lower in 2.", "DFT refines only the potential's lowest saddle for a stage, unless that fails. "], "molecules": {"SnCl2": {"spin": "singlet", "reacting_bonds": ["Sn–Cl 2.35 Å, order 1.01"], "charges_e": ["Sn +0.49"], "dipole_D": 3.31, "symmetry_number": 2}, "CH3SH": {"spin": "singlet", "reacting_bonds": ["H–S 1.34 Å, order 0.98"], "dipole_D": 1.59, "symmetry_number": 1}, "Sn(CH3S)Cl": {"spin": "singlet", "reacting_bonds": ["Sn–S 2.38 Å, order 1.17"], "charges_e": ["Sn +0.38"], "dipole_D": 1.08, "symmetry_number": 1}, "HCl": {"spin": "singlet", "reacting_bonds": ["H–Cl 1.28 Å, order 0.99"], "dipole_D": 1.26, "symmetry_number": 1}}, "reaction_enthalpy_at_298_K_kJ_mol": {"ωB97M-V": 35.4, "PW6B95-D3(BJ)": 32.3, "PBE0-D3(BJ)": 29.6, "r²SCAN-D4": 30.8, "CCSD(T)": 29.2, "range": "6.2 kJ/mol, 20% of their mean size", "signs": "agree"}, "of_which_zero_point_kJ_mol": -3.3, "reaction_entropy_at_298_K_J_mol_K": -18.1, "ωB97M-V_reaction_free_energy_at_1_bar_kJ_mol": {"100 °C": 42.4, "200 °C": 44.4, "300 °C": 46.4, "400 °C": 48.3}, "paths": [{"whole_spin": "singlet", "tries": 192, "path": "The lowest found. A lower one may exist.", "stages": [{"saddle_between": "the reactants' complex and the products' complex, by descents in DFT", "imaginary_mode_cm-1": "201i", "enthalpy_over_the_free_reactants_at_298_K_kJ_mol": {"ωB97M-V": 14.5, "PW6B95-D3(BJ)": 8.6, "PBE0-D3(BJ)": -4.1, "r²SCAN-D4": -5.7, "CCSD(T)": 10.4, "range": "20.2 kJ/mol, 233% of their mean size", "signs": "differ"}, "of_which_zero_point_kJ_mol": -2.2, "entropy_at_298_K_J_mol_K": -163.1, "parting": ["Sn–Cl 2.84 Å, order 0.35", "H–S 1.89 Å, order 0.26"], "forming": ["Sn–S 2.51 Å, order 0.83", "H–Cl 1.40 Å, order 0.69"], "charge_on_the_first_reactants_atoms_e": 0.01, "structure_Å": "Sn 0.00 0.00 0.00; Cl 2.13 -0.18 1.02; Cl -0.58 -2.78 0.20; C 2.35 -1.62 -1.96; H 3.03 -0.77 -1.82; H 2.42 -2.29 -1.09; H 2.63 -2.18 -2.87; S 0.64 -1.04 -2.19; H -0.13 -2.33 -1.05"}], "lowest_complexes_found": [{"what": "the reactants' complex", "enthalpy_over_the_free_reactants_at_298_K_kJ_mol": {"ωB97M-V": -63.6, "PW6B95-D3(BJ)": -64.3, "PBE0-D3(BJ)": -69.7, "r²SCAN-D4": -69.2, "range": "6.1 kJ/mol, 9% of their mean size", "signs": "agree"}, "entropy_at_298_K_J_mol_K": -151.1, "parting": ["Sn–Cl 2.40 Å, order 0.88", "H–S 1.34 Å, order 0.95"], "forming": ["Sn–S 2.77 Å, order 0.44", "H–Cl 3.24 Å, order 0.00"], "charge_on_the_first_reactants_atoms_e": -0.25}]}], "rates": {"°C": [100, 200, 300, 400], "log10_rate_constant_cm3_per_molecule_and_s": {"ωB97M-V": [-17.0, -16.5, -16.1, -15.8], "PW6B95-D3(BJ)": [-16.2, -15.8, -15.5, -15.3], "PBE0-D3(BJ)": [-14.8, -14.5, -14.4, -14.3], "r²SCAN-D4": [-14.8, -14.4, -14.3, -14.2], "CCSD(T)": [-16.5, -16.0, -15.7, -15.5], "range": [2.2, 2.1, 1.8, 1.6]}, "ωB97M-V_log10_chance_per_collision": [-7.6, -7.1, -6.7, -6.5], "ωB97M-V_limited_at_300_°C_by": "a saddle", "ωB97M-V_tunnelling_factor_at_the_highest_saddle": [1.0, 1.0, 1.0, 1.0]}, "run_times": ["search over shapes, conformers and spins, with the learned potential OrbMol-v2, 4 runs (2 to 7 atoms): 10 to 36 s each on 4 vCPUs (AMD EPYC).", "ωB97X-D3(BJ) relaxations and vibrations, and single points in four functionals, in PySCF, 3 runs (2 to 6 atoms): 8 to 57 s each on 4 vCPUs (AMD EPYC).", "ωB97X-D3(BJ) relaxations and vibrations, and single points in four functionals, in PySCF (7 atoms): 240 s on 8 vCPUs (Intel Xeon).", "search for a reaction's path, with the learned potential OrbMol-v2, 2 runs (9 atoms): 185 to 286 s each on 16 vCPUs (AMD EPYC).", "ωB97X-D3(BJ) saddle search and vibrations, and single points in four functionals, in PySCF (9 atoms): 960 s on 8 vCPUs (AMD EPYC).", "ωB97X-D3(BJ) relaxation of a complex, its vibrations, and single points in four functionals, in PySCF (9 atoms): 235 s on 8 vCPUs (AMD EPYC).", "CCSD(T) in a triple-zeta basis, and MP2 in that and a quadruple-zeta one, in PySCF, 2 runs (7 to 9 atoms): 376 to 572 s each on 8 vCPUs (AMD EPYC, Intel Xeon).", "CCSD(T) in a triple-zeta basis, and MP2 in that and a quadruple-zeta one, in PySCF, 3 runs (2 to 6 atoms): 4 to 56 s each on 4 vCPUs (AMD EPYC)."]}